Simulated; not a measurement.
{"material": "C2/m ZnV₂O₆(10-1) on P6₃/mmc Mg₃BN₃(10-12)", "family": "junctions of semiconductors and insulators", "design": {"substrate": "Mg3BN3", "film": "ZnV2O6", "fit": 1}, "method": "One abrupt interface between two stoichiometric slabs in vacuum, at 0 K, with the film strained to the substrate. Indices are on the axes of each space group's standard setting. Each crystal was relaxed beforehand in r²SCAN+rVV10 in VASP. The learned potential PET-MAD ranked its faces and endings, and with D3 chose the arrangement, and but for magnetic metals and some other magnets set the film's thinning and inner displacements and each slab's far face, which DFT holds as they are. r²SCAN+rVV10 in our DFT code (PAW, 480 eV, dipole correction) relaxed up to 6 Å on each side of the interface, and the same atoms of each slab alone, for up to three pairs of endings. The values are those of the pair with the highest work of separation less the cost of its two cuts, which is the potential's less what the bare slabs gain in DFT. That pair's bare substrate is then looked up in a table, made once beforehand, of the slabs that this library's calculations relaxed for the same cut of that face. The lowest in the same cell and on the same k-mesh is taken, unless one on another mesh, or in a smaller cell that tiles this one, is clearly lower. Any with more paired anions is passed over. The table's slab is run as it stands, in this cell and on this k-mesh, and here it's 0.32 J/m² lower than the search's own. So the work of separation, the substrate's bare levels and the dipole are that slab's. The bare film is the search's own, and may not be its lowest. The field that carries the joined cell's band edges to the interface is still fitted with the search's own slab. Band edges are those of the unstrained bulk crystals in HSE06, plus any spin–orbit shift, lined up by the atoms' potentials in each slab's middle, and followed to the interface along any field there. The spin–orbit shifts of ZnV₂O₆ are from r²SCAN in VASP.", "check_against_measurements": {"summary": "The valence offsets were compared with published measurements on 103 pairs, whatever face was measured, and the conduction offsets on 40, many of them derived from measured gaps. They were 0.91 and 0.93 eV off (root mean square). Half of the valence offsets were within 0.38 eV, but 19 missed by over 1 eV, and the worst by 3.9 eV. Sorted afterwards, those with a face that is said to be made neutral by a partly filled plane, or with a warning of a field, did no better than predicting no change, and those with a gap of over 6 eV were about 1.2 eV off. The work and the dipole are unchecked. About a fifth of the library was added after this comparison: most of its magnets, ordered alloys and semimetals, every crystal of over 24 atoms, and those with Pr, Nd or a noble gas.", "properties": {"valence offset": {"bar": "missed, with a mean error in a change of 0.92 eV, against a bar of 0.35 and 1.76 for predicting no change", "least_change_taken_as_resolved": "0.95 eV"}, "conduction offset": {"bar": "missed, with a mean error in a change of 0.70 eV, against a bar of 0.35 and 1.42 for predicting no change", "least_change_taken_as_resolved": "0.95 eV"}}}, "known_limit": "Our DFT code often warns that a k-mesh, which is shifted off Γ, lacks the crystal's symmetry. For 107 bulk crystals with that warning, the HSE06 gaps were within 0.1 eV of VASP's. Its effect on the slabs is untested.", "warnings": ["Nothing tests how far the two crystals would react in time, or whether this interface could be grown. Other faces, endings or oxygen contents can give very different values."], "caution": "Some of these results are doubtful; see the notes after them.", "substrate": {"formula": "Mg3BN3", "space_group": "P6_3/mmc", "lattice_lengths_A": [3.521, 3.521, 15.99], "face": "(10-12)", "cells_in_the_ending": 1, "outer_planes_before_relaxing": "Mg₂, MgN₃ at 1.0 Å, MgB₂ at 1.5 Å, N₃ at 1.9 Å (the cut goes through a plane of Mg₄, and leaves it partly filled, with Mg₂)", "on_the_relaxed_bare_face": "each element's outermost atom lies at a depth of 0.0 Å for Mg, 0.2 Å for N and 1.0 Å for B", "hse06_gap_eV": 2.58, "r2scan_rvv10_gap_without_spin_orbit_coupling_eV": 1.81, "spin_orbit_coupling_included": false, "bare_ionisation_energy_eV": null, "bare_electron_affinity_eV": null}, "film": {"formula": "ZnV2O6", "space_group": "C2/m", "lattice_lengths_A": [9.21, 3.495, 6.505], "face": "(10-1)", "cells_in_the_ending": 1, "outer_planes_before_relaxing": "O, O at 0.4 Å, VO at 0.9 Å, ZnV at 1.3 Å", "on_the_relaxed_bare_face": "each element's outermost atom lies at a depth of 0.0 Å for O, 0.8 Å for V and 1.2 Å for Zn", "note": "The lattice lengths are the unstrained crystal's, and the bare levels the strained film's.", "hse06_gap_eV": 3.56, "r2scan_rvv10_gap_without_spin_orbit_coupling_eV": 2.41, "spin_orbit_coupling_included": true, "bare_ionisation_energy_eV": 8.56, "bare_electron_affinity_eV": 5.01}, "fit": "2 cells of ZnV₂O₆(10-1) on 1 of Mg₃BN₃(10-12), with [010] along [1-210], in 60.3 Å² and 206 atoms; the film is strained by +0.7% and −4.7% in the plane and +1.0% along its normal", "values": {"valence_offset_eV": -2.37, "conduction_offset_eV": -1.4, "work_of_separation_J_per_m2": 1.62, "shortest_distance_across_A": 2.01, "interface_dipole_eV": null, "alignment": "staggered (type II), with the lower conduction edge in ZnV₂O₆ and the higher valence edge in Mg₃BN₃"}, "standard_errors": {}, "definitions": {"valence_offset_eV": "The film's valence edge less the substrate's.", "conduction_offset_eV": "The film's conduction edge less the substrate's.", "work_of_separation_J_per_m2": "The energy to part the interface into two relaxed slabs, with the film still strained.", "shortest_distance_across_A": "The shortest distance between an atom of the substrate and one of the film.", "interface_dipole_eV": "How far joining raises the film's levels against the substrate's, from where a common vacuum level puts them."}, "search": ["the learned potential PET-MAD, with D3's dispersion, relaxed 32 placings of 2 pairs of endings, and has a work of separation of 2.06 J/m² for this one, against its own bare slabs", "Mg₃BN₃ ends, before relaxing and in one cell of its face, in Mg₂, MgN₃ at 1.0 Å, MgB₂ at 1.5 Å, N₃ at 1.9 Å (the cut goes through a plane of Mg₄, and leaves it partly filled, with Mg₂)", "ZnV₂O₆ ends, before relaxing and in one cell of its face, in O, O at 0.4 Å, VO at 0.9 Å, ZnV at 1.3 Å"], "other_endings": ["with Mg₃BN₃ ending in N, Mg₂ at 0.8 Å, MgN₂ at 2.0 Å, MgB₂ at 2.5 Å (the cut goes through a plane of MgN₃, and leaves it partly filled, with N), the search's own cells rank 0.47 J/m² behind in the same DFT, and that pair was taken no further"], "bonding": "shortest distance across 2.01 Å (O–Mg, the film's atom first); contacts within 1.17 times their covalent radii and 0.7 Å of both atoms' shortest: O–Mg 10.0 per nm² at 2.01–2.27 Å, Zn–N 3.3 per nm² at 2.04 Å", "structure": {"cell_A": [[3.521, 0.0, 0.0], [0.0, 17.114, 0.0], [0.0, 0.0, 51.84]], "symbols": "Mg Mg N N N Mg B B Mg N N N Mg Mg Mg Mg N N N Mg B B Mg N N N Mg Mg Mg Mg N N N Mg B B Mg N N N Mg Mg Mg Mg N N N Mg B B Mg N N N Mg Mg Mg Mg N N N Mg B B Mg N N N Mg Mg Mg Mg N N N Mg B B Mg N N N Mg Mg Mg Mg N N N Mg B B Mg N N N Mg Mg O O O V Zn V O O O O O O V Zn V O O O O O O V Zn V O O O O O O V Zn V O O O O O O V Zn V O O O O O O V Zn V O O O O O O V Zn V O O O O O O V Zn V O O O O O O V Zn V O O O O O O V Zn V O O O O O O V Zn V O O O O O O V Zn V O O O", "substrate_atoms": 98, "positions_from_the_learned_potential_A": [[1.79, 5.33, 6.8], [0.04, 7.93, 6.78], [0.97, 11.63, 7.93], [1.79, 3.4, 7.62], [0.04, 6.02, 7.41], [3.32, 16.73, 7.93], [0.49, 10.43, 8.06], [1.7, 2.09, 7.87], [0.03, 4.12, 8.44], [3.19, 14.86, 8.45], [0.13, 9.13, 8.38], [1.59, 0.81, 8.25], [2.78, 12.8, 8.39], [0.1, 7.0, 9.36], [1.43, 14.88, 9.54], [1.91, 9.18, 9.62], [1.82, 12.95, 10.44], [0.06, 4.31, 10.48], [1.85, 7.2, 10.32], [1.72, 0.79, 10.45], [1.76, 11.7, 10.84], [0.01, 3.04, 10.88], [1.82, 5.32, 11.08], [1.73, 16.07, 11.26], [1.77, 10.4, 11.29], [3.48, 1.76, 11.26], [1.79, 14.19, 12.06], [1.76, 7.94, 12.24], [3.52, 16.5, 12.24], [3.52, 10.21, 12.46], [3.52, 14.02, 13.18], [1.76, 5.46, 13.18], [3.52, 8.31, 13.19], [0.0, 2.01, 13.41], [3.52, 12.77, 13.66], [1.76, 4.21, 13.66], [3.52, 6.41, 13.91], [0.0, 0.11, 14.14], [3.52, 11.52, 14.14], [1.76, 2.96, 14.14], [0.0, 15.33, 14.86], [3.52, 9.03, 15.09], [1.76, 0.48, 15.09], [1.76, 11.29, 15.31], [1.76, 15.1, 16.03], [3.52, 6.55, 16.03], [1.76, 9.39, 16.04], [1.76, 3.1, 16.26], [1.76, 13.85, 16.51], [3.52, 5.3, 16.51], [1.76, 7.49, 16.76], [1.76, 1.2, 16.98], [1.76, 12.6, 16.99], [3.52, 4.05, 16.99], [1.76, 16.41, 17.71], [1.76, 10.12, 17.93], [3.52, 1.56, 17.93], [3.52, 12.38, 18.16], [3.52, 16.19, 18.88], [1.76, 7.63, 18.88], [3.52, 10.48, 18.88], [0.0, 4.19, 19.11], [3.52, 14.94, 19.36], [1.76, 6.38, 19.36], [3.52, 8.58, 19.61], [0.0, 2.29, 19.83], [3.52, 13.69, 19.84], [1.76, 5.13, 19.84], [0.0, 0.39, 20.56], [0.01, 11.16, 20.83], [1.76, 2.61, 20.79], [1.77, 13.47, 21.12], [1.76, 0.22, 21.73], [0.01, 8.8, 21.72], [1.77, 11.56, 21.79], [1.74, 5.26, 21.9], [1.77, 16.09, 22.24], [3.52, 7.52, 22.07], [1.77, 9.67, 22.57], [1.74, 3.39, 22.65], [1.79, 14.86, 22.74], [3.5, 6.24, 22.45], [1.74, 1.52, 23.42], [1.81, 12.09, 23.78], [3.5, 3.76, 23.57], [0.03, 14.53, 23.98], [3.5, 1.38, 24.6], [1.8, 9.95, 24.7], [0.05, 12.64, 24.56], [3.47, 6.55, 24.51], [3.51, 0.14, 25.12], [1.75, 8.65, 25.01], [0.06, 10.98, 25.76], [3.46, 4.69, 25.36], [0.01, 15.98, 25.57], [1.71, 7.33, 25.19], [3.46, 2.85, 26.25], [1.7, 5.27, 26.1], [0.15, 9.9, 45.06], [1.96, 11.81, 44.86], [3.33, 7.35, 44.46], [0.04, 11.72, 44.3], [2.08, 14.41, 43.88], [3.49, 8.83, 43.77], [0.33, 13.46, 44.06], [1.74, 8.97, 43.19], [3.49, 11.06, 42.78], [1.78, 15.03, 42.03], [3.51, 8.44, 41.69], [1.76, 12.57, 41.18], [1.75, 8.55, 41.14], [3.52, 11.33, 40.85], [1.75, 14.12, 40.61], [1.76, 10.11, 40.56], [3.52, 14.24, 40.09], [1.76, 7.64, 39.7], [3.51, 11.72, 38.95], [1.76, 13.69, 38.56], [3.51, 9.29, 38.1], [3.52, 13.83, 38.03], [1.76, 8.05, 37.77], [3.51, 10.83, 37.51], [3.52, 15.36, 37.44], [1.75, 10.96, 36.98], [3.52, 12.93, 36.6], [1.75, 8.46, 35.84], [3.52, 10.43, 35.46], [1.75, 14.57, 34.99], [1.76, 10.56, 34.93], [3.52, 13.34, 34.67], [1.75, 7.56, 34.41], [1.76, 12.1, 34.33], [3.51, 7.69, 33.88], [1.76, 9.66, 33.49], [3.51, 13.75, 32.73], [1.75, 7.16, 32.34], [0.07, 11.35, 31.7], [3.5, 7.33, 31.85], [1.82, 10.22, 31.62], [0.03, 12.98, 31.23], [3.51, 8.85, 31.22], [1.82, 13.0, 30.61], [0.04, 14.87, 30.44], [1.79, 10.38, 29.61], [0.09, 12.48, 29.01], [2.08, 8.0, 28.44], [1.87, 12.67, 28.52], [1.76, 15.61, 26.53], [1.83, 9.71, 28.12], [1.86, 14.01, 27.63], [0.17, 9.66, 27.47], [1.94, 11.46, 27.2], [0.15, 1.35, 45.06], [1.96, 3.25, 44.86], [3.33, 15.9, 44.46], [0.04, 3.16, 44.3], [2.08, 5.85, 43.88], [3.49, 0.28, 43.77], [0.33, 4.9, 44.06], [1.74, 0.41, 43.19], [3.49, 2.51, 42.78], [1.78, 6.48, 42.03], [3.51, 17.0, 41.69], [1.76, 4.01, 41.18], [1.75, 17.11, 41.14], [3.52, 2.77, 40.85], [1.75, 5.57, 40.61], [1.76, 1.55, 40.56], [3.52, 5.69, 40.09], [1.76, 16.19, 39.7], [3.51, 3.17, 38.95], [1.76, 5.14, 38.56], [3.51, 0.73, 38.1], [3.52, 5.27, 38.03], [1.76, 16.61, 37.77], [3.51, 2.27, 37.51], [3.52, 6.81, 37.44], [1.75, 2.4, 36.98], [3.52, 4.37, 36.6], [1.75, 17.01, 35.84], [3.52, 1.87, 35.46], [1.75, 6.02, 34.99], [1.76, 2.0, 34.93], [3.52, 4.78, 34.67], [1.75, 16.12, 34.41], [1.76, 3.54, 34.33], [3.51, 16.25, 33.88], [1.76, 1.1, 33.49], [3.51, 5.19, 32.73], [1.76, 15.72, 32.34], [3.46, 2.75, 31.85], [0.01, 15.82, 31.8], [1.75, 1.35, 31.58], [3.46, 4.3, 31.33], [3.51, 0.28, 31.21], [1.69, 4.42, 30.74], [3.5, 6.35, 30.44], [1.69, 1.84, 29.66], [3.42, 3.82, 29.18], [1.7, 16.59, 28.3], [1.64, 4.04, 28.82], [0.31, 7.11, 28.69], [1.69, 1.1, 28.17], [1.54, 5.57, 28.1], [3.45, 1.29, 27.54], [1.69, 3.1, 27.26]], "relaxed_positions_A": [[1.79, 5.33, 6.8], [0.04, 7.93, 6.78], [0.97, 11.63, 7.93], [1.79, 3.4, 7.62], [0.04, 6.02, 7.41], [3.32, 16.73, 7.93], [0.49, 10.43, 8.06], [1.7, 2.09, 7.87], [0.03, 4.12, 8.44], [3.19, 14.86, 8.45], [0.13, 9.13, 8.38], [1.59, 0.81, 8.25], [2.78, 12.8, 8.39], [0.1, 7.0, 9.36], [1.43, 14.88, 9.54], [1.91, 9.18, 9.62], [1.82, 12.95, 10.44], [0.06, 4.31, 10.48], [1.85, 7.2, 10.32], [1.72, 0.79, 10.45], [1.76, 11.7, 10.84], [0.01, 3.04, 10.88], [1.82, 5.32, 11.08], [1.73, 16.07, 11.26], [1.77, 10.4, 11.29], [3.48, 1.76, 11.26], [1.79, 14.19, 12.06], [1.76, 7.94, 12.24], [3.52, 16.5, 12.24], [3.52, 10.21, 12.46], [3.52, 14.02, 13.18], [1.76, 5.46, 13.18], [3.52, 8.31, 13.19], [0.0, 2.01, 13.41], [3.52, 12.77, 13.66], [1.76, 4.21, 13.66], [3.52, 6.41, 13.91], [0.0, 0.11, 14.14], [3.52, 11.52, 14.14], [1.76, 2.96, 14.14], [0.0, 15.33, 14.86], [3.52, 9.03, 15.09], [1.76, 0.48, 15.09], [1.76, 11.29, 15.31], [1.76, 15.1, 16.03], [3.52, 6.55, 16.03], [1.76, 9.39, 16.04], [1.76, 3.1, 16.26], [1.76, 13.85, 16.51], [3.52, 5.3, 16.51], [1.76, 7.49, 16.76], [1.76, 1.2, 16.98], [1.76, 12.6, 16.99], [3.52, 4.05, 16.99], [1.76, 16.41, 17.71], [1.76, 10.12, 17.93], [3.52, 1.56, 17.93], [3.52, 12.38, 18.16], [3.52, 16.19, 18.88], [1.76, 7.63, 18.88], [3.52, 10.48, 18.88], [0.0, 4.19, 19.11], [3.52, 14.94, 19.36], [1.76, 6.38, 19.36], [3.52, 8.58, 19.61], [0.0, 2.29, 19.83], [3.52, 13.69, 19.84], [1.76, 5.13, 19.84], [0.0, 0.39, 20.56], [0.01, 11.18, 20.82], [1.76, 2.63, 20.78], [1.76, 13.5, 21.1], [1.76, 0.22, 21.74], [0.01, 8.82, 21.73], [1.77, 11.58, 21.8], [1.74, 5.29, 21.89], [1.77, 16.09, 22.25], [3.52, 7.53, 22.08], [1.77, 9.69, 22.56], [1.74, 3.41, 22.66], [1.79, 14.85, 22.75], [3.5, 6.25, 22.46], [1.74, 1.52, 23.41], [1.81, 12.12, 23.79], [3.5, 3.8, 23.56], [0.03, 14.55, 23.96], [3.5, 1.36, 24.61], [1.81, 9.96, 24.71], [0.05, 12.65, 24.61], [3.47, 6.57, 24.52], [3.52, 0.13, 25.12], [1.75, 8.65, 25.01], [0.05, 10.94, 25.74], [3.47, 4.69, 25.37], [0.01, 15.96, 25.58], [1.71, 7.34, 25.23], [3.46, 2.84, 26.24], [1.71, 5.29, 26.1], [0.15, 9.92, 45.06], [1.96, 11.82, 44.87], [3.33, 7.37, 44.47], [0.04, 11.73, 44.3], [2.08, 14.43, 43.89], [3.49, 8.85, 43.78], [0.33, 13.48, 44.06], [1.74, 8.98, 43.19], [3.49, 11.08, 42.78], [1.78, 15.05, 42.04], [3.51, 8.46, 41.69], [1.76, 12.59, 41.18], [1.76, 8.57, 41.15], [3.52, 11.35, 40.85], [1.75, 14.14, 40.61], [1.76, 10.12, 40.57], [3.52, 14.26, 40.09], [1.76, 7.65, 39.71], [3.52, 11.74, 38.95], [1.76, 13.71, 38.57], [3.52, 9.3, 38.1], [3.52, 13.84, 38.04], [1.76, 8.07, 37.78], [3.51, 10.84, 37.52], [3.52, 15.38, 37.44], [1.75, 10.98, 36.99], [3.52, 12.94, 36.6], [1.75, 8.47, 35.85], [3.52, 10.44, 35.46], [1.75, 14.59, 35.0], [1.76, 10.58, 34.93], [3.52, 13.36, 34.67], [1.75, 7.58, 34.41], [1.76, 12.11, 34.34], [3.52, 7.71, 33.88], [1.76, 9.68, 33.5], [3.52, 13.76, 32.74], [1.75, 7.18, 32.36], [0.06, 11.34, 31.75], [3.51, 7.32, 31.84], [1.81, 10.17, 31.6], [0.04, 12.95, 31.24], [3.53, 8.86, 31.24], [1.82, 12.99, 30.64], [0.04, 14.88, 30.44], [1.79, 10.38, 29.62], [0.09, 12.48, 29.07], [2.08, 7.98, 28.47], [1.85, 12.65, 28.54], [1.77, 15.59, 26.53], [1.85, 9.7, 28.13], [1.85, 14.0, 27.65], [0.17, 9.64, 27.48], [1.94, 11.46, 27.23], [0.15, 1.37, 45.06], [1.96, 3.27, 44.87], [3.33, 15.92, 44.47], [0.04, 3.18, 44.3], [2.08, 5.87, 43.89], [3.49, 0.29, 43.78], [0.33, 4.92, 44.06], [1.74, 0.43, 43.19], [3.49, 2.53, 42.78], [1.78, 6.49, 42.04], [3.51, 17.01, 41.69], [1.76, 4.03, 41.18], [1.76, 17.13, 41.15], [3.52, 2.79, 40.85], [1.75, 5.58, 40.61], [1.76, 1.57, 40.57], [3.52, 5.71, 40.09], [1.76, 16.21, 39.71], [3.52, 3.19, 38.95], [1.76, 5.15, 38.57], [3.52, 0.75, 38.1], [3.52, 5.29, 38.04], [1.76, 16.62, 37.78], [3.51, 2.29, 37.52], [3.52, 6.83, 37.44], [1.75, 2.42, 36.99], [3.52, 4.39, 36.6], [1.75, 17.03, 35.85], [3.52, 1.89, 35.46], [1.75, 6.04, 35.0], [1.76, 2.02, 34.93], [3.52, 4.8, 34.67], [1.75, 16.13, 34.41], [1.76, 3.56, 34.34], [3.52, 16.27, 33.88], [1.76, 1.12, 33.5], [3.52, 5.21, 32.74], [1.76, 15.73, 32.35], [3.46, 2.74, 31.9], [0.0, 15.82, 31.79], [1.75, 1.37, 31.57], [3.46, 4.27, 31.35], [3.51, 0.29, 31.23], [1.69, 4.4, 30.78], [3.5, 6.36, 30.43], [1.69, 1.85, 29.68], [3.43, 3.83, 29.24], [1.7, 16.6, 28.31], [1.65, 4.02, 28.84], [0.3, 7.06, 28.63], [1.69, 1.11, 28.19], [1.53, 5.55, 28.09], [3.46, 1.27, 27.55], [1.69, 3.07, 27.28]], "largest_force_eV_per_A": 0.049}, "notes_on_the_results": {"warnings": ["Alone, the slab of Mg₃BN₃ has states deep in its gap, as a face that isn't fully reconstructed does. Its bare levels, the dipole and the work may therefore be far from a real surface's, and so may the line-up where the crystals hardly bond.", "The joined cell has next to no gap in r²SCAN, so the offsets depend on how the states there are filled.", "The joined cell has rearranged, moving an atom of Zn in ZnV₂O₆ by 2.6 Å, and another search could end elsewhere.", "The crystals have begun to react or mix, and the values include that. These atoms have lost at least half of their shortest bonds to their own crystal, and are bonded to the other: 1 Zn of ZnV₂O₆ (from O to N).", "Alone, the slab of Mg₃BN₃ has rearranged, moving an atom of N by 1.9 Å. Its bare levels are that slab's, and the work is measured against it.", "The method joins the film to the table's slab again only where under 0.5 J/m² of work is left, so this joined cell is the search's own, and may not be the lowest. A lower one would have a higher work, and could have another line-up and dipole.", "The comparison with measurements had each search's own bare slabs and joined cell, so it doesn't test a work that is found this way."], "why_null": "Values of bare_ionisation_energy_eV, bare_electron_affinity_eV and interface_dipole_eV that aren't known to be sound are left out."}, "run_times": ["structure search with the learned potential PET-MAD and D3 (206 atoms): 775 s on 16 vCPUs (AMD EPYC).", "r²SCAN+rVV10 potentials and edges of a bulk crystal in our DFT code, 2 runs (9 to 14 atoms): 5 to 8 s each on 16 vCPUs (AMD EPYC).", "HSE06 band edges of a bulk crystal in our DFT code, 2 runs (9 to 14 atoms): 7 to 9 s each on 16 vCPUs (AMD EPYC).", "r²SCAN+rVV10 relaxation of a slab in our DFT code, 5 runs (98 to 206 atoms): 158 to 1,499 s each on 16 vCPUs (AMD EPYC, Intel Xeon).", "r²SCAN+rVV10 single point of a slab in our DFT code, 5 runs (98 to 206 atoms): 49 to 470 s each on 16 vCPUs (AMD EPYC).", "r²SCAN+rVV10 single point of the table's slab in our DFT code (98 atoms): 99 s on 16 vCPUs (Intel Xeon).", "HSE06 band edges of Mg₃BN₃, at listed points and over the zone, in our DFT code (14 atoms): 11 s on 16 vCPUs (Intel Xeon).", "HSE06 band edges of ZnV₂O₆, at listed points and over the zone, in our DFT code (9 atoms): 15 s on 16 vCPUs (Intel Xeon)."]}